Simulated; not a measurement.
{"series": "Wet etching by F⁻ with NH₄⁺, with 3 further water molecules: Si–SiH₃, with H or OH on the centre", "what_changes": "the number of OH groups on the centre", "about": "These values are gathered from the members' own records, and the series may have further members that aren't given here. A pair of members is compared in the methods that have both. The methods disagree on it if two put it in opposite orders, each by more than any stated margin, and it's otherwise too close to tell if one is within that margin. Signs are counted likewise. A percentage is null where the mean size is within the margin. Agreement between methods doesn't show that they're right.", "quantities": [{"quantity": "the free-energy barrier at 25 °C, in kJ/mol, as the largest rise from the separate reactants, their complex or an intermediate", "methods_and_checks": ["Each cluster is a free molecule, whose name gives the bond that breaks after a dash, or as atoms 1 and 2 of its SMILES, and one step's rate isn't a film's etch rate. The functionals' values are def2-TZVPD single points by PySCF 2.15.1, in SMD water unless another continuum is named, on B3LYP-D4's structures, which a learned potential proposed, and with B3LYP-D4's vibrations. Any CCSD(T) is Psi4 1.11's DLPNO, with MP2's correction to the basis limit and ωB97M-V's solvation. The separate reactants are the cluster alone, and the etchant with its waters, each at 1 mol/L but for water, which is pure. Every method's barrier is along the path whose top is the lowest found by ωB97M-V, though it may start from a minimum beside that path, and every method's highest free energy is on that same path, which needn't be the lowest by the other methods. These calculations missed their check against measurements. ωB97M-V's barriers are 13 kJ/mol (17%) off on average for molecules in water, and order 49 of 53 clearly different pairs rightly, but its differences are about as far off as the measured ones are large. Against films' etch rates it's 27 kJ/mol (30%) off for Si, Ge and their compounds, and 44 (54%) too low for metals' oxides. It orders only 24 of 35 clear pairs of films rightly, and wrongly makes nitride faster than silica in dilute HF, and Ge slower than Si in H₂O₂.", "The etchant's parts start together, and the cost of bringing them together from a dilute bath is left out."], "members": [{"member": "SiH₃–SiH₃", "note": "Associative. Its zero leaves out the coming together of F⁻ and NH₄⁺ from a dilute bath, whose free energy is −6 kJ/mol by ωB97M-V at 1 mol/L, from three waters round each. Its record lists a doubt.", "ωB97M-V": 101.7, "PBE0-D3(BJ)": 112.5, "r²SCAN-D4": 111.7, "LC-ωPBE-D3(BJ)": 127.0, "CCSD(T)": 113.5, "ωB97M-V in C-PCM": 96.5}, {"member": "SiH₂(OH)–SiH₃", "note": "Associative. Its zero leaves out the coming together of F⁻ and NH₄⁺ from a dilute bath, whose free energy is −6 kJ/mol by ωB97M-V at 1 mol/L, from three waters round each.", "ωB97M-V": 67.7, "PBE0-D3(BJ)": 69.1, "r²SCAN-D4": 67.3, "LC-ωPBE-D3(BJ)": 89.0, "CCSD(T)": 77.9, "ωB97M-V in C-PCM": 58.7}, {"member": "SiH(OH)₂–SiH₃", "note": "Associative. Its zero leaves out the coming together of F⁻ and NH₄⁺ from a dilute bath, whose free energy is −6 kJ/mol by ωB97M-V at 1 mol/L, from three waters round each.", "ωB97M-V": 57.5, "PBE0-D3(BJ)": 60.0, "r²SCAN-D4": 57.2, "LC-ωPBE-D3(BJ)": 82.5, "CCSD(T)": 66.9, "ωB97M-V in C-PCM": 46.9}, {"member": "Si(OH)₃–SiH₃", "note": "Associative. Its zero leaves out the coming together of F⁻ and NH₄⁺ from a dilute bath, whose free energy is −6 kJ/mol by ωB97M-V at 1 mol/L, from three waters round each.", "ωB97M-V": 63.6, "PBE0-D3(BJ)": 66.2, "r²SCAN-D4": 65.4, "LC-ωPBE-D3(BJ)": 88.1, "CCSD(T)": 73.1, "ωB97M-V in C-PCM": 54.0}], "agreement": {"margin": 4.0, "all methods": {"on_each_member's_sign": {"agree": 4, "disagree": 0}, "on_each_pair's_order": {"agree": 5, "disagree": 0, "too_close_to_tell": 1}}, "PBE0-D3(BJ) against ωB97M-V": {"on_each_member's_sign": {"agree": 4, "disagree": 0}, "on_each_pair's_order": {"agree": 5, "disagree": 0, "too_close_to_tell": 1}, "mean_difference": 4.32, "mean_absolute_difference_as_percent_of_the_mean_size": 6.0, "mean_absolute_difference_in_changes_between_members_as_percent_of_their_mean_size": 20.7}, "r²SCAN-D4 against ωB97M-V": {"on_each_member's_sign": {"agree": 4, "disagree": 0}, "on_each_pair's_order": {"agree": 5, "disagree": 0, "too_close_to_tell": 1}, "mean_difference": 2.78, "mean_absolute_difference_as_percent_of_the_mean_size": 4.3, "mean_absolute_difference_in_changes_between_members_as_percent_of_their_mean_size": 24.4}, "LC-ωPBE-D3(BJ) against ωB97M-V": {"on_each_member's_sign": {"agree": 4, "disagree": 0}, "on_each_pair's_order": {"agree": 5, "disagree": 0, "too_close_to_tell": 1}, "mean_difference": 24.0, "mean_absolute_difference_as_percent_of_the_mean_size": 33.1, "mean_absolute_difference_in_changes_between_members_as_percent_of_their_mean_size": 9.1}, "CCSD(T) against ωB97M-V": {"on_each_member's_sign": {"agree": 4, "disagree": 0}, "on_each_pair's_order": {"agree": 6, "disagree": 0}, "mean_difference": 10.2, "mean_absolute_difference_as_percent_of_the_mean_size": 14.1, "mean_absolute_difference_in_changes_between_members_as_percent_of_their_mean_size": 5.8}, "ωB97M-V in C-PCM against ωB97M-V": {"on_each_member's_sign": {"agree": 4, "disagree": 0}, "on_each_pair's_order": {"agree": 6, "disagree": 0}, "mean_difference": -8.6, "mean_absolute_difference_as_percent_of_the_mean_size": 11.8, "mean_absolute_difference_in_changes_between_members_as_percent_of_their_mean_size": 12.3}}}, {"quantity": "the path's highest free energy above the separate reactants at 25 °C, in kJ/mol", "methods_and_checks": ["Each cluster is a free molecule, whose name gives the bond that breaks after a dash, or as atoms 1 and 2 of its SMILES, and one step's rate isn't a film's etch rate. The functionals' values are def2-TZVPD single points by PySCF 2.15.1, in SMD water unless another continuum is named, on B3LYP-D4's structures, which a learned potential proposed, and with B3LYP-D4's vibrations. Any CCSD(T) is Psi4 1.11's DLPNO, with MP2's correction to the basis limit and ωB97M-V's solvation. The separate reactants are the cluster alone, and the etchant with its waters, each at 1 mol/L but for water, which is pure. Every method's barrier is along the path whose top is the lowest found by ωB97M-V, though it may start from a minimum beside that path, and every method's highest free energy is on that same path, which needn't be the lowest by the other methods. These calculations missed their check against measurements. ωB97M-V's barriers are 13 kJ/mol (17%) off on average for molecules in water, and order 49 of 53 clearly different pairs rightly, but its differences are about as far off as the measured ones are large. Against films' etch rates it's 27 kJ/mol (30%) off for Si, Ge and their compounds, and 44 (54%) too low for metals' oxides. It orders only 24 of 35 clear pairs of films rightly, and wrongly makes nitride faster than silica in dilute HF, and Ge slower than Si in H₂O₂.", "The etchant's parts start together, and the cost of bringing them together from a dilute bath is left out."], "members": [{"member": "SiH₃–SiH₃", "ωB97M-V": 101.7, "PBE0-D3(BJ)": 112.5, "r²SCAN-D4": 111.7, "LC-ωPBE-D3(BJ)": 127.0, "CCSD(T)": 113.5, "ωB97M-V in C-PCM": 96.5}, {"member": "SiH₂(OH)–SiH₃", "ωB97M-V": 67.7, "PBE0-D3(BJ)": 69.1, "r²SCAN-D4": 67.3, "LC-ωPBE-D3(BJ)": 89.0, "CCSD(T)": 77.9, "ωB97M-V in C-PCM": 58.7}, {"member": "SiH(OH)₂–SiH₃", "ωB97M-V": 57.5, "PBE0-D3(BJ)": 60.0, "r²SCAN-D4": 57.2, "LC-ωPBE-D3(BJ)": 82.5, "CCSD(T)": 66.9, "ωB97M-V in C-PCM": 46.9}, {"member": "Si(OH)₃–SiH₃", "ωB97M-V": 63.6, "PBE0-D3(BJ)": 66.2, "r²SCAN-D4": 65.4, "LC-ωPBE-D3(BJ)": 88.1, "CCSD(T)": 73.1, "ωB97M-V in C-PCM": 54.0}], "agreement": {"margin": 4.0, "all methods": {"on_each_member's_sign": {"agree": 4, "disagree": 0}, "on_each_pair's_order": {"agree": 5, "disagree": 0, "too_close_to_tell": 1}}, "PBE0-D3(BJ) against ωB97M-V": {"on_each_member's_sign": {"agree": 4, "disagree": 0}, "on_each_pair's_order": {"agree": 5, "disagree": 0, "too_close_to_tell": 1}, "mean_difference": 4.32, "mean_absolute_difference_as_percent_of_the_mean_size": 6.0, "mean_absolute_difference_in_changes_between_members_as_percent_of_their_mean_size": 20.7}, "r²SCAN-D4 against ωB97M-V": {"on_each_member's_sign": {"agree": 4, "disagree": 0}, "on_each_pair's_order": {"agree": 5, "disagree": 0, "too_close_to_tell": 1}, "mean_difference": 2.78, "mean_absolute_difference_as_percent_of_the_mean_size": 4.3, "mean_absolute_difference_in_changes_between_members_as_percent_of_their_mean_size": 24.4}, "LC-ωPBE-D3(BJ) against ωB97M-V": {"on_each_member's_sign": {"agree": 4, "disagree": 0}, "on_each_pair's_order": {"agree": 5, "disagree": 0, "too_close_to_tell": 1}, "mean_difference": 24.0, "mean_absolute_difference_as_percent_of_the_mean_size": 33.1, "mean_absolute_difference_in_changes_between_members_as_percent_of_their_mean_size": 9.1}, "CCSD(T) against ωB97M-V": {"on_each_member's_sign": {"agree": 4, "disagree": 0}, "on_each_pair's_order": {"agree": 6, "disagree": 0}, "mean_difference": 10.2, "mean_absolute_difference_as_percent_of_the_mean_size": 14.1, "mean_absolute_difference_in_changes_between_members_as_percent_of_their_mean_size": 5.8}, "ωB97M-V in C-PCM against ωB97M-V": {"on_each_member's_sign": {"agree": 4, "disagree": 0}, "on_each_pair's_order": {"agree": 6, "disagree": 0}, "mean_difference": -8.6, "mean_absolute_difference_as_percent_of_the_mean_size": 11.8, "mean_absolute_difference_in_changes_between_members_as_percent_of_their_mean_size": 12.3}}}]}